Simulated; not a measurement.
{"series": "Defects on a site of O in rhombohedral LaAlO3, at the charge +1", "what_changes": "the guest", "about": "These values are gathered from the members' own records, and the series may have further members that aren't given here. A pair of members is compared in the methods that have both. The methods disagree on it if two put it in opposite orders, each by more than any stated margin, and it's otherwise too close to tell if one is within that margin. Signs are counted likewise. A percentage is null where the mean size is within the margin. Agreement between methods doesn't show that they're right.", "quantities": [{"quantity": "the relaxation volume with the Fermi level tied to the conduction band's edge, in Å³", "methods_and_checks": ["Plane-wave PAW DFT, from supercells' stresses, with each method on its own lattice. Against measurements, and as a share of their mean size, HSE06 missed the volumes of 12 dopants in Si, Ge, GaAs and diamond by 20% on average, the pressure shifts of 16 levels in Si, Ge, GaAs and InP by 19%, and the traceless dipoles of 6 defects in Si and diamond by 26%, with every clear sign right. Most of those levels' shifts are largely the band's own. No other host was checked, and so no oxide or nitride."], "members": [{"member": "F on a site of O", "HSE06": -0.4, "DD-r²SCAN": -0.5, "r²SCAN": 0.0}, {"member": "a vacancy of O", "HSE06": -2.1, "DD-r²SCAN": -2.1, "r²SCAN": -1.7}], "agreement": {"margin": 0.7, "all methods": {"on_each_member's_sign": {"agree": 1, "disagree": 0, "too_close_to_tell": 1}, "on_each_pair's_order": {"agree": 1, "disagree": 0}}, "DD-r²SCAN against HSE06": {"on_each_member's_sign": {"agree": 1, "disagree": 0, "too_close_to_tell": 1}, "on_each_pair's_order": {"agree": 1, "disagree": 0}, "mean_difference": -0.05, "mean_absolute_difference_as_percent_of_the_mean_size": 4.0, "mean_absolute_difference_in_changes_between_members_as_percent_of_their_mean_size": 5.9}, "r²SCAN against HSE06": {"on_each_member's_sign": {"agree": 1, "disagree": 0, "too_close_to_tell": 1}, "on_each_pair's_order": {"agree": 1, "disagree": 0}, "mean_difference": 0.4, "mean_absolute_difference_as_percent_of_the_mean_size": 32.0, "mean_absolute_difference_in_changes_between_members_as_percent_of_their_mean_size": 0.0}}}]}